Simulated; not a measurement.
{"formula": "AgIrF5", "space_group": "C2/c", "property": "altermagnetism and spin splitting", "method": {"name": "r²SCAN", "program": "dft", "known_error": "Its classing of a given order agreed with a second analysis for all 137 antiferromagnets in our tests, so it is as sure as the calculated order and structure."}, "notes": ["These values belong to the calculated collinear order, which may well not be the real one, and another order would have others.", "The values leave out spin–orbit coupling.", "The remaining notes are on the crystal's structure and ground state.", "The magnetic orders were compared without spin–orbit coupling, which is strong on Ir, and can change which is lowest.", "r²SCAN can choose the wrong magnetic order, or give one to a crystal that really has none."], "caution": "The crystal's structure or ground state is in some doubt; see the notes after the results.", "structure": {"cell": {"a": 8.823, "b": 9.893, "c": 6.282, "beta": 126.71}, "sites": [["Ag", "4e", 0, 0.1277, 0.25], ["Ir", "4c", 0.25, 0.25, 0], ["F", "4e", 0, 0.6595, 0.25], ["F", "8f", 0.1422, 0.084, 0.0154], ["F", "8f", 0.25, 0.3068, 0.2933]], "relaxed_in": "r²SCAN", "starting_structure": "a guess, made by putting other elements into another crystal's structure, and relaxing or resizing it with learned potentials"}, "values": {"is_altermagnet": false, "largest_spin_moment_within_a_sphere_μB": 0.46, "best_other_order_less_best_altermagnet_meV_per_magnetic_atom": -2.9}, "ground_state": {"method": "r²SCAN", "program": "dft", "energy_above_hull_meV_per_atom": 0, "magnetic_order": "antiferromagnetic", "kind_of_order_is_decided_in_this_method": false}, "notes_on_the_results": {"notes": ["In the calculated order, spins are parallel out to 3.57 Å, and opposed in all of the Ir–Ir pairs at 5.86 Å and in none at 6.28 Å. The real crystal's pattern can be another.", "It isn't an altermagnet, since a translation takes one spin's atoms to the other's, which makes the two spins' bands the same at every k-point. Of the orders that were searched, the best altermagnet lies 2.9 meV per Ir higher. That compares the best order of each sort on the structure and k-points of the search's rougher runs, and so leaves out what each gains by relaxing.", "The remaining notes are on the crystal's structure and ground state.", "The magnetic order is undecided, since the lowest states are too close to rank with confidence.", "Without a U, the gap in r²SCAN of a compound with moments on an open d shell can be several times too narrow."]}}